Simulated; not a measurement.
{"formula": "LiCa3PtO6", "space_group": "R-3c", "property": "magnetic ground state among collinear orders", "method": {"name": "r²SCAN", "program": "dft", "known_error": "On oxides and halides that come out as metals without a U in our tests, it told rightly whether a magnet has a net moment or is an antiferromagnet in 25 of 44, and gave moments to 32 of 38 that have no magnetic order. Its competing phases and elements may have used any of our builds. Put on one zero, their energies agreed within 0.13 meV per atom in nine of ten, but about one magnetic run in fifty ended in another state."}, "notes": ["The moments are spins alone, and a site's is that within a sphere whose radius is about 0.4 of its atom's shortest bond.", "The values with spin–orbit coupling rest on a further run, with no atom moved and the spins started along c. All the others leave it out.", "Without a U, r²SCAN can turn an insulating oxide or halide with moments into a metal.", "The magnetic orders were compared without spin–orbit coupling, which is strong on Pt, and can change which is lowest.", "r²SCAN can give a metal moments that are too large, or that the real one lacks, and can choose the wrong order."], "caution": "Some of these results are doubtful; see the notes after them.", "structure": {"cell": {"a": 9.205, "c": 10.772}, "sites": [["Li", "6a", 0, 0, 0.25], ["Ca", "18e", 0.3581, 0, 0.25], ["Pt", "6b", 0, 0, 0], ["O", "36f", 0.0286, 0.1866, 0.3928]], "relaxed_in": "r²SCAN", "starting_structure": "a guess, made by putting other elements into a known structure and scaling its cell"}, "values": {"magnetic_order": "ferromagnetic", "kind_of_order_is_decided_in_this_method": true, "net_moment_μB_per_formula_unit": 1.0, "magnetisation_T": 0.088, "site_moments_μB": {"Pt": 0.32, "O": 0.09}, "spin_polarisation_at_fermi_level_percent": -90, "with_spin_orbit": {"sizes_of_spin_moments_μB": {"Pt": 0.21}, "net_spin_moment_μB_per_formula_unit": 0.66}, "without_it_on_the_same_k_points": {"sizes_of_spin_moments_μB": {"Pt": 0.32}, "net_spin_moment_μB_per_formula_unit": 1.0}, "list_of_orders": [{"order": "parallel spins", "energy_meV_per_magnetic_atom": 0}, {"order": "spins opposed in half of the Pt–Pt pairs at 5.39 Å, 1/6 at 5.61 Å and 1/3 at 6.41 Å", "energy_meV_per_magnetic_atom": 9.5}, {"order": "spins opposed in half of the Pt–Pt pairs at 5.39 Å, half at 5.61 Å and 1/3 at 6.41 Å", "energy_meV_per_magnetic_atom": 21}, {"order": "spins opposed in all of the Pt–Pt pairs at 5.39 Å, 1/3 at 5.61 Å and 2/3 at 6.41 Å (0.2 μB on Pt)", "energy_meV_per_magnetic_atom": 21}]}, "ground_state": {"method": "r²SCAN", "program": "dft", "energy_above_hull_meV_per_atom": 0}, "notes_on_the_results": {"notes": ["By their coarse meshes of k-points, the list's energies can be several meV off.", "The polarisation is averaged over about 0.1 eV, and is negative since it favours the minority spin.", "This is the lowest state found from ten collinear starts. The list's distances and energies, per Pt, are from rougher runs with fewer k-points, on the structure relaxed from parallel spins. With the two compared states relaxed and with the full k-points, the best other state of short period (spins opposed in all of the pairs at 5.39 Å, 1/3 at 5.61 Å and 2/3 at 6.41 Å) lies 17.3 meV per Pt higher. An order that turns over less often, as with two layers up and two down, or unevenly, as with one spin in four, lies closer to parallel spins, at +9.3 meV per Pt with the full k-points, but isn't counted as the best other state. The list leaves out further states, from +24 up.", "The Pt ions lie on a symmetry axis and, by a rough count from the net moment, may have their d level partly filled. Uniform strains that split it led to no clearly lower state, but no run started from a Jahn–Teller distortion that alternates from ion to ion. So r²SCAN could have missed a gap that needs such a distortion, or an order of the orbitals or charges.", "The majority spin has a gap of 3.22 eV, with the Fermi level within 0.05 eV of its lower edge."]}}